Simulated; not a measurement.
{"material": "Cmc2₁ ZrGeTe₄(010) on R3m Sb₂TeSe₂(0001)", "family": "junctions of semiconductors and insulators", "design": {"substrate": "Sb2TeSe2", "film": "ZrGeTe4", "fit": 1}, "method": "One abrupt interface between two stoichiometric slabs in vacuum, at 0 K, with the film strained to the substrate. Indices are on the axes of each space group's standard setting. Each crystal was relaxed beforehand in r²SCAN+rVV10 in VASP. The learned potential PET-MAD ranked its faces and endings, and with D3 chose the arrangement, and but for magnetic metals and some other magnets set the film's thinning and inner displacements and each slab's far face, which DFT holds as they are. r²SCAN+rVV10 in our DFT code (PAW, 480 eV, dipole correction) relaxed up to 6 Å on each side of the interface, and the same atoms of each slab alone, for up to three pairs of endings. The values are those of the pair with the highest work of separation less the cost of its two cuts, which is the potential's less what the bare slabs gain in DFT. Band edges are those of the unstrained bulk crystals in HSE06, plus any spin–orbit shift, lined up by the atoms' potentials in each slab's middle, and followed to the interface along any field there. The spin–orbit shifts of Sb₂TeSe₂ and ZrGeTe₄ are HSE06's own, on that build. They're how far the whole zone's edges move, against the mean potential, when the coupling is turned on. A bare slab's levels follow its field only until a band edge reaches the Fermi level, but the dipole follows it all the way, as the joined cell's levels do.", "check_against_measurements": {"summary": "The valence offsets were compared with published measurements on 103 pairs, whatever face was measured, and the conduction offsets on 40, many of them derived from measured gaps. They were 0.91 and 0.93 eV off (root mean square). Half of the valence offsets were within 0.38 eV, but 19 missed by over 1 eV, and the worst by 3.9 eV. Sorted afterwards, those with a face that is said to be made neutral by a partly filled plane, or with a warning of a field, did no better than predicting no change, and those with a gap of over 6 eV were about 1.2 eV off. The work and the dipole are unchecked. About a fifth of the library was added after this comparison: most of its magnets, ordered alloys and semimetals, every crystal of over 24 atoms, and those with Pr, Nd or a noble gas.", "properties": {"valence offset": {"bar": "missed, with a mean error in a change of 0.92 eV, against a bar of 0.35 and 1.76 for predicting no change", "least_change_taken_as_resolved": "0.95 eV"}, "conduction offset": {"bar": "missed, with a mean error in a change of 0.70 eV, against a bar of 0.35 and 1.42 for predicting no change", "least_change_taken_as_resolved": "0.95 eV"}}}, "known_limit": "Our DFT code often warns that a k-mesh, which is shifted off Γ, lacks the crystal's symmetry. For 107 bulk crystals with that warning, the HSE06 gaps were within 0.1 eV of VASP's. Its effect on the slabs is untested.", "warnings": ["Nothing tests how far the two crystals would react in time, or whether this interface could be grown. Other faces, endings or oxygen contents can give very different values."], "caution": "Some of these results are doubtful; see the notes after them.", "substrate": {"formula": "Sb2TeSe2", "space_group": "R3m", "lattice_lengths_A": [4.113, 4.113, 29.757], "face": "(0001)", "cells_in_the_ending": 1, "outer_planes_before_relaxing": "Te, Sb at 1.8 Å", "on_the_relaxed_bare_face": "each element's outermost atom lies at a depth of 0.0 Å for Te, 1.8 Å for Sb and 3.6 Å for Se", "hse06_gap_eV": 0.33, "r2scan_rvv10_gap_without_spin_orbit_coupling_eV": 0.57, "spin_orbit_coupling_included": true, "bare_ionisation_energy_eV": null, "bare_electron_affinity_eV": null}, "film": {"formula": "ZrGeTe4", "space_group": "Cmc2_1", "lattice_lengths_A": [3.995, 16.255, 11.091], "face": "(010)", "cells_in_the_ending": 1, "outer_planes_before_relaxing": "Te, Te at 1.3 Å, Te at 1.7 Å, Zr at 2.2 Å", "on_the_relaxed_bare_face": "each element's outermost atom lies at a depth of 0.0 Å for Te, 2.1 Å for Zr and 3.3 Å for Ge", "note": "The lattice lengths are the unstrained crystal's, and the bare levels the strained film's.", "hse06_gap_eV": 0.61, "r2scan_rvv10_gap_without_spin_orbit_coupling_eV": 0.45, "spin_orbit_coupling_included": true, "bare_ionisation_energy_eV": 4.76, "bare_electron_affinity_eV": 4.15}, "fit": "2 cells of ZrGeTe₄(010) on 6 of Sb₂TeSe₂(0001), with [100] along [1-210], in 87.9 Å² and 162 atoms; the film is strained by +3.0% and −3.6% in the plane and +0.8% along its normal", "values": {"valence_offset_eV": 0.27, "conduction_offset_eV": 0.54, "work_of_separation_J_per_m2": 0.2, "shortest_distance_across_A": 3.54, "interface_dipole_eV": 0.08, "alignment": "staggered (type II), with the lower conduction edge in Sb₂TeSe₂ and the higher valence edge in ZrGeTe₄"}, "standard_errors": {"valence_offset_eV": 0.2, "conduction_offset_eV": 0.2, "interface_dipole_eV": 0.2}, "definitions": {"valence_offset_eV": "The film's valence edge less the substrate's.", "conduction_offset_eV": "The film's conduction edge less the substrate's.", "work_of_separation_J_per_m2": "The energy to part the interface into two relaxed slabs, with the film still strained.", "shortest_distance_across_A": "The shortest distance between an atom of the substrate and one of the film.", "interface_dipole_eV": "How far joining raises the film's levels against the substrate's, from where a common vacuum level puts them.", "standard_errors": "Rough allowances for tied endings, a field in a slab, charge in r²SCAN's bands or a semimetal's gap on the k-mesh. They aren't statistical, and leave out the method's own error."}, "search": ["the learned potential PET-MAD, with D3's dispersion, relaxed 32 placings, and has a work of separation of 0.20 J/m² for this one", "Sb₂TeSe₂ ends, before relaxing and in one cell of its face, in Te, Sb at 1.8 Å", "ZrGeTe₄ ends, before relaxing and in one cell of its face, in Te, Te at 1.3 Å, Te at 1.7 Å, Zr at 2.2 Å"], "other_endings": [], "bonding": "shortest distance across 3.54 Å (Te–Te, the film's atom first); contacts within 1.17 times their covalent radii and 0.7 Å of both atoms' shortest: none", "structure": {"cell_A": [[4.113, 0.0, 0.0], [0.0, 21.374, 0.0], [0.0, 0.0, 67.2]], "symbols": "Se Sb Se Sb Te Se Sb Se Sb Te Se Sb Se Sb Te Se Sb Se Sb Te Se Sb Se Sb Te Se Sb Se Sb Te Se Sb Se Sb Te Se Sb Se Sb Te Se Sb Se Sb Te Se Sb Se Sb Te Se Sb Se Sb Te Se Sb Se Sb Te Se Sb Se Sb Te Se Sb Se Sb Te Se Sb Se Sb Te Se Sb Se Sb Te Se Sb Se Sb Te Se Sb Se Sb Te Te Te Te Zr Te Ge Ge Te Zr Te Te Te Te Te Te Zr Te Ge Ge Te Zr Te Te Te Te Te Te Zr Te Ge Ge Te Zr Te Te Te Te Te Te Zr Te Ge Ge Te Zr Te Te Te Te Te Te Zr Te Ge Ge Te Zr Te Te Te Te Te Te Zr Te Ge Ge Te Zr Te Te Te", "substrate_atoms": 90, "positions_from_the_learned_potential_A": [[0.01, 2.37, 6.83], [2.06, 3.56, 8.32], [2.06, 1.19, 10.16], [0.0, 2.37, 12.0], [0.0, 0.0, 13.77], [2.06, 1.19, 16.76], [4.11, 2.37, 18.27], [0.0, 0.0, 20.08], [2.06, 1.19, 21.92], [0.0, 2.37, 23.69], [0.0, 0.0, 26.68], [2.06, 1.19, 28.19], [4.11, 2.37, 30.02], [0.0, 21.36, 31.9], [2.07, 1.19, 33.63], [2.06, 5.94, 6.83], [0.0, 7.12, 8.32], [0.01, 4.75, 10.16], [2.06, 5.94, 12.0], [2.06, 3.56, 13.77], [0.0, 4.75, 16.76], [2.06, 5.94, 18.27], [2.06, 3.56, 20.08], [0.0, 4.75, 21.92], [2.06, 5.94, 23.69], [2.06, 3.56, 26.68], [4.11, 4.75, 28.19], [2.05, 5.94, 30.0], [2.05, 3.56, 31.86], [4.1, 4.81, 33.59], [0.01, 9.5, 6.83], [2.06, 10.69, 8.32], [2.06, 8.31, 10.16], [0.0, 9.5, 12.0], [0.0, 7.12, 13.77], [2.06, 8.31, 16.76], [4.11, 9.5, 18.27], [0.0, 7.12, 20.08], [2.06, 8.31, 21.92], [0.0, 9.5, 23.69], [0.0, 7.12, 26.68], [2.06, 8.31, 28.19], [4.1, 9.5, 29.95], [4.1, 7.16, 31.86], [2.05, 8.33, 33.63], [2.06, 13.06, 6.83], [0.0, 14.25, 8.32], [0.01, 11.88, 10.16], [2.06, 13.06, 12.0], [2.06, 10.69, 13.77], [0.0, 11.87, 16.76], [2.06, 13.06, 18.27], [2.06, 10.69, 20.08], [0.0, 11.87, 21.92], [2.06, 13.06, 23.69], [2.06, 10.69, 26.68], [4.11, 11.87, 28.19], [2.06, 13.06, 29.99], [2.05, 10.67, 31.81], [4.1, 11.83, 33.54], [0.01, 16.62, 6.83], [2.06, 17.81, 8.32], [2.06, 15.44, 10.16], [0.0, 16.62, 12.0], [0.0, 14.25, 13.77], [2.06, 15.44, 16.76], [4.11, 16.62, 18.27], [0.0, 14.25, 20.08], [2.06, 15.44, 21.92], [0.0, 16.62, 23.69], [0.0, 14.25, 26.68], [2.06, 15.44, 28.19], [4.11, 16.64, 30.01], [4.11, 14.24, 31.86], [2.06, 15.43, 33.62], [2.06, 20.19, 6.83], [0.0, 21.37, 8.32], [0.01, 19.0, 10.16], [2.06, 20.19, 12.0], [2.06, 17.81, 13.77], [0.0, 19.0, 16.76], [2.06, 20.19, 18.27], [2.06, 17.81, 20.08], [0.0, 19.0, 21.92], [2.06, 20.19, 23.69], [2.06, 17.81, 26.68], [4.11, 19.0, 28.19], [2.07, 20.18, 30.0], [2.05, 17.82, 31.89], [4.11, 18.99, 33.66], [2.26, 18.97, 60.37], [2.25, 5.86, 59.11], [0.2, 0.24, 58.77], [0.2, 7.91, 58.27], [0.19, 3.4, 57.04], [2.25, 0.6, 57.04], [0.19, 5.94, 56.27], [2.25, 19.43, 56.26], [2.25, 2.59, 55.04], [2.25, 5.56, 54.56], [0.19, 0.54, 54.23], [0.19, 2.92, 52.87], [0.2, 18.95, 52.25], [0.19, 5.89, 50.89], [2.25, 0.21, 50.57], [2.25, 7.93, 50.09], [2.25, 3.38, 48.87], [0.2, 0.56, 48.84], [2.25, 5.91, 48.1], [0.19, 19.41, 48.06], [0.19, 2.59, 46.85], [0.19, 5.56, 46.37], [2.25, 0.54, 46.04], [2.25, 2.92, 44.68], [2.25, 18.95, 44.06], [2.25, 5.89, 42.7], [0.2, 0.21, 42.38], [0.2, 7.93, 41.91], [0.19, 3.4, 40.68], [2.25, 0.59, 40.68], [0.19, 5.93, 39.88], [2.25, 19.43, 39.91], [2.24, 2.55, 38.69], [2.24, 5.56, 38.14], [0.19, 0.47, 37.87], [0.18, 2.88, 36.59], [2.26, 8.28, 60.37], [2.25, 16.55, 59.11], [0.2, 10.93, 58.77], [0.2, 18.6, 58.27], [0.19, 14.09, 57.04], [2.25, 11.28, 57.04], [0.19, 16.62, 56.27], [2.25, 8.75, 56.26], [2.25, 13.28, 55.04], [2.25, 16.25, 54.56], [0.19, 11.23, 54.23], [0.19, 13.61, 52.87], [0.2, 8.27, 52.25], [0.19, 16.57, 50.89], [2.25, 10.9, 50.57], [2.25, 18.62, 50.09], [2.25, 14.06, 48.87], [0.2, 11.25, 48.84], [2.25, 16.6, 48.1], [0.19, 8.72, 48.06], [0.19, 13.28, 46.85], [0.19, 16.25, 46.37], [2.25, 11.23, 46.04], [2.25, 13.61, 44.68], [2.25, 8.27, 44.06], [2.25, 16.57, 42.7], [0.2, 10.9, 42.38], [0.2, 18.62, 41.93], [0.21, 14.11, 40.73], [2.25, 11.27, 40.67], [0.21, 16.63, 39.92], [2.25, 8.74, 39.89], [2.26, 13.28, 38.72], [2.27, 16.3, 38.18], [0.2, 11.25, 37.82], [0.21, 13.74, 36.67]], "relaxed_positions_A": [[0.01, 2.37, 6.83], [2.06, 3.56, 8.32], [2.06, 1.19, 10.16], [0.0, 2.37, 12.0], [0.0, 0.0, 13.77], [2.06, 1.19, 16.76], [4.11, 2.37, 18.27], [0.0, 0.0, 20.08], [2.06, 1.19, 21.92], [0.0, 2.37, 23.69], [0.0, 0.0, 26.68], [2.06, 1.19, 28.19], [4.11, 2.39, 30.05], [0.01, 21.37, 31.88], [2.07, 1.17, 33.65], [2.06, 5.94, 6.83], [0.0, 7.12, 8.32], [0.01, 4.75, 10.16], [2.06, 5.94, 12.0], [2.06, 3.56, 13.77], [0.0, 4.75, 16.76], [2.06, 5.94, 18.27], [2.06, 3.56, 20.08], [0.0, 4.75, 21.92], [2.06, 5.94, 23.69], [2.06, 3.56, 26.68], [4.11, 4.75, 28.19], [2.05, 5.94, 30.03], [2.05, 3.57, 31.87], [4.11, 4.82, 33.63], [0.01, 9.5, 6.83], [2.06, 10.69, 8.32], [2.06, 8.31, 10.16], [0.0, 9.5, 12.0], [0.0, 7.12, 13.77], [2.06, 8.31, 16.76], [4.11, 9.5, 18.27], [0.0, 7.12, 20.08], [2.06, 8.31, 21.92], [0.0, 9.5, 23.69], [0.0, 7.12, 26.68], [2.06, 8.31, 28.19], [4.11, 9.5, 29.99], [4.11, 7.15, 31.85], [2.05, 8.34, 33.63], [2.06, 13.06, 6.83], [0.0, 14.25, 8.32], [0.01, 11.88, 10.16], [2.06, 13.06, 12.0], [2.06, 10.69, 13.77], [0.0, 11.87, 16.76], [2.06, 13.06, 18.27], [2.06, 10.69, 20.08], [0.0, 11.87, 21.92], [2.06, 13.06, 23.69], [2.06, 10.69, 26.68], [4.11, 11.87, 28.19], [2.06, 13.07, 30.02], [2.05, 10.67, 31.8], [4.1, 11.83, 33.57], [0.01, 16.62, 6.83], [2.06, 17.81, 8.32], [2.06, 15.44, 10.16], [0.0, 16.62, 12.0], [0.0, 14.25, 13.77], [2.06, 15.44, 16.76], [4.11, 16.62, 18.27], [0.0, 14.25, 20.08], [2.06, 15.44, 21.92], [0.0, 16.62, 23.69], [0.0, 14.25, 26.68], [2.06, 15.44, 28.19], [4.12, 16.64, 30.03], [4.12, 14.25, 31.86], [2.06, 15.44, 33.65], [2.06, 20.19, 6.83], [0.0, 21.37, 8.32], [0.01, 19.0, 10.16], [2.06, 20.19, 12.0], [2.06, 17.81, 13.77], [0.0, 19.0, 16.76], [2.06, 20.19, 18.27], [2.06, 17.81, 20.08], [0.0, 19.0, 21.92], [2.06, 20.19, 23.69], [2.06, 17.81, 26.68], [4.11, 19.0, 28.19], [2.06, 20.18, 30.02], [2.06, 17.82, 31.88], [4.12, 19.01, 33.67], [2.26, 18.98, 60.4], [2.25, 5.87, 59.14], [0.19, 0.25, 58.81], [0.2, 7.92, 58.31], [0.19, 3.41, 57.08], [2.25, 0.61, 57.08], [0.19, 5.95, 56.3], [2.25, 19.44, 56.3], [2.25, 2.6, 55.07], [2.25, 5.57, 54.59], [0.19, 0.55, 54.27], [0.19, 2.93, 52.91], [0.19, 18.96, 52.29], [0.19, 5.9, 50.93], [2.25, 0.22, 50.61], [2.25, 7.94, 50.12], [2.25, 3.39, 48.91], [0.19, 0.57, 48.87], [2.25, 5.92, 48.13], [0.19, 19.42, 48.1], [0.19, 2.6, 46.88], [0.19, 5.57, 46.4], [2.25, 0.55, 46.07], [2.25, 2.93, 44.71], [2.25, 18.96, 44.1], [2.25, 5.9, 42.73], [0.19, 0.22, 42.41], [0.19, 7.93, 41.92], [0.18, 3.41, 40.68], [2.25, 0.59, 40.7], [0.19, 5.94, 39.87], [2.25, 19.43, 39.94], [2.24, 2.55, 38.69], [2.24, 5.57, 38.12], [0.19, 0.47, 37.91], [0.17, 2.84, 36.55], [2.26, 8.29, 60.4], [2.25, 16.56, 59.14], [0.19, 10.94, 58.81], [0.2, 18.61, 58.31], [0.19, 14.1, 57.08], [2.25, 11.29, 57.08], [0.19, 16.63, 56.3], [2.25, 8.76, 56.3], [2.25, 13.29, 55.07], [2.25, 16.26, 54.59], [0.19, 11.24, 54.27], [0.19, 13.62, 52.91], [0.19, 8.28, 52.29], [0.19, 16.58, 50.93], [2.25, 10.91, 50.61], [2.25, 18.63, 50.12], [2.25, 14.08, 48.91], [0.19, 11.26, 48.87], [2.25, 16.61, 48.13], [0.19, 8.73, 48.1], [0.19, 13.29, 46.88], [0.19, 16.26, 46.4], [2.25, 11.24, 46.07], [2.25, 13.62, 44.71], [2.25, 8.28, 44.1], [2.25, 16.58, 42.73], [0.19, 10.91, 42.41], [0.19, 18.62, 41.94], [0.2, 14.11, 40.73], [2.25, 11.28, 40.69], [0.2, 16.64, 39.92], [2.25, 8.75, 39.92], [2.26, 13.29, 38.73], [2.25, 16.3, 38.18], [0.19, 11.25, 37.85], [0.21, 13.72, 36.65]], "largest_force_eV_per_A": 0.009}, "notes_on_the_results": {"warnings": ["The slab of Sb₂TeSe₂ carries a field, by which its levels are put 0.74 eV lower at the interface than in its middle. The values are less sure for that.", "In the slab of Sb₂TeSe₂, the elements' potentials have shifted from the bulk's by amounts that differ by 0.31 eV, and their mean places its edges.", "Alone, the slab of Sb₂TeSe₂ has states deep in its gap, as a face that isn't fully reconstructed does. Its bare levels, the dipole and the work may therefore be far from a real surface's, and so may the line-up where the crystals hardly bond.", "Spin–orbit coupling may close or invert Sb₂TeSe₂'s gap, so its edges may be out by a few tenths of an eV.", "In r²SCAN's narrower gaps the two crystals' bands overlap, so charge that passes between them may make the offsets too small.", "The comparison with measurements had no search of the whole zone, and took every spin–orbit shift from r²SCAN, so it doesn't test how the edges of Sb₂TeSe₂ and ZrGeTe₄ are found here."], "why_null": "Values of bare_ionisation_energy_eV and bare_electron_affinity_eV that aren't known to be sound are left out."}, "run_times": ["structure search with the learned potential PET-MAD and D3 (162 atoms): 336 s on 16 vCPUs (AMD EPYC).", "r²SCAN+rVV10 potentials and edges of a bulk crystal in our DFT code, 2 runs (5 to 12 atoms): 6 to 12 s each on 16 vCPUs (AMD EPYC).", "HSE06 band edges of a bulk crystal in our DFT code, 2 runs (5 to 12 atoms): 21 to 29 s each on 16 vCPUs (AMD EPYC, Intel Xeon).", "r²SCAN+rVV10 relaxation of a slab in our DFT code, 3 runs (72 to 162 atoms): 107 to 767 s each on 16 vCPUs (AMD EPYC).", "r²SCAN+rVV10 single point of a slab in our DFT code, 3 runs (72 to 162 atoms): 101 to 770 s each on 16 vCPUs (AMD EPYC).", "HSE06 band edges of Sb₂TeSe₂, at listed points and over the zone, in our DFT code (5 atoms): 22 s on 16 vCPUs (Intel Xeon).", "HSE06 band edges of Sb₂TeSe₂ over the zone, without and with spin–orbit coupling, each started from r²SCAN, in our DFT code (5 atoms): 251 s on 16 vCPUs (Intel Xeon).", "HSE06 band edges of ZrGeTe₄, at listed points and over the zone, in our DFT code (12 atoms): 24 s on 16 vCPUs (Intel Xeon).", "HSE06 band edges of ZrGeTe₄ over the zone, without and with spin–orbit coupling, each started from r²SCAN, in our DFT code (12 atoms): 231 s on 16 vCPUs (Intel Xeon)."]}